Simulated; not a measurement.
{"material": "I4₁md NbP(001) on P4/nmm AgLaOS(001)", "family": "metals on semiconductors and insulators", "design": {"substrate": "AgLaOS", "film": "NbP", "fit": 1}, "method": "One abrupt interface between two stoichiometric slabs in vacuum, at 0 K, with the film strained to the substrate. Indices are on the axes of each space group's standard setting. Each crystal was relaxed beforehand in r²SCAN+rVV10 in VASP. The learned potential PET-MAD ranked its faces and endings, and with D3 chose the arrangement, and but for magnetic metals and some other magnets set the film's thinning and inner displacements and each slab's far face, which DFT holds as they are. r²SCAN+rVV10 in our DFT code (PAW, 480 eV, dipole correction) relaxed up to 6 Å on each side of the interface, and the same atoms of each slab alone, for up to three pairs of endings. The values are those of the pair with the highest work of separation less the cost of its two cuts, which is the potential's less what the bare slabs gain in DFT. That pair's bare substrate is then looked up in a table, made once beforehand, of the slabs that this library's calculations relaxed for the same cut of that face. The lowest in the same cell and on the same k-mesh is taken, unless one on another mesh, or in a smaller cell that tiles this one, is clearly lower. Any with more paired anions is passed over. The table's slab is run as it stands, in this cell and on this k-mesh, and here it's 0.28 J/m² lower than the search's own. So the work of separation, the substrate's bare levels and the dipole are that slab's. The bare film is the search's own, and may not be its lowest. The field that carries the joined cell's band edges to the interface is still fitted with the search's own slab. Band edges are those of the unstrained bulk crystals in HSE06, plus any spin–orbit shift, lined up by the atoms' potentials in each slab's middle, and followed to the interface along any field there. The spin–orbit shifts of AgLaOS are from r²SCAN in VASP.", "check_against_measurements": {"summary": "The barriers were compared with published measurements on 249 pairs, whatever face was measured and with a pair's two barriers related by its measured gap, and were 0.45 eV off for electrons and 0.53 for holes (root mean square), with the largest misses on wide gaps. Their differences between two substrates under one metal beat predicting none, though for electrons only narrowly without the gaps of over 5 eV, but those between two metals on one substrate didn't: they were 0.44 eV off against 0.38, though 70% of those measured at 0.2 eV or more had the right sign. The works were compared with those of 62 pairs, mostly from liquid drops on ceramics or glass and then raised by 28% (the median by which the solid metals' calculated surface energies exceed their liquids' measured surface tensions), and were 0.76 J/m² too high on average, most of all on nitrides, SiC and diamond, and their differences were worse than predicting none (1.04 against 0.54 J/m²). The dipole is unchecked. Where two metals' barriers were calculated to differ by 0.65 eV or more, the measured difference was typically a third of that, so a ranking of metals is the calculation's, and may not hold in real contacts. The 25 electron barriers that were calculated at 0.6 eV or less, with 1.5 eV or more for holes, were 0.5 eV too low on average. About a fifth of the library was added after this comparison: most of its magnets, ordered alloys and semimetals, every crystal of over 24 atoms, and those with Pr, Nd or a noble gas. Eleven electron barriers with those metals, seven of them Cr's, were then 0.77 eV off, or 0.43 without Cr on BN, which was 2.2 eV too low. Three more were stopped unfinished.", "properties": {"electron barrier": {"bar": "missed, with an error in a change of substrate of 0.63 eV, against a bar of 0.40 and 1.31 for predicting no change", "least_change_taken_as_resolved": "0.65 eV"}, "hole barrier": {"bar": "missed, with an error in a change of substrate of 0.80 eV, against a bar of 0.40 and 1.71 for predicting no change", "least_change_taken_as_resolved": "0.8 eV"}}, "failed": {"a barrier's change between two metals on one substrate": "an error of 0.44 eV, against a bar of 0.40 and 0.38 for predicting no change", "work of separation": "an error in a change of 1.04 J/m², against a bar of 0.45 and 0.54 for predicting no change"}}, "known_limit": "Against measurements of liquid metals on crystals with a gap, this method's works of separation did worse than predicting no change. They are those of ideal, clean faces, and can be many times the measured ones, above all on diamond, SiC and nitrides.", "warnings": ["Nothing tests how far the two crystals would react in time, or whether this interface could be grown. Other faces, endings or oxygen contents can give very different values."], "caution": "Some of these results are doubtful; see the notes after them.", "substrate": {"formula": "AgLaOS", "space_group": "P4/nmm", "lattice_lengths_A": [4.052, 4.052, 9.009], "face": "(001)", "cells_in_the_ending": 1, "outer_planes_before_relaxing": "Ag, S at 1.7 Å (the cut goes through a plane of Ag₂, and leaves it partly filled, with Ag)", "on_the_relaxed_bare_face": "each element's outermost atom lies at a depth of 0.0 Å for S, 1.3 Å for Ag, 4.2 Å for La and 5.5 Å for O", "hse06_gap_eV": 2.39, "r2scan_rvv10_gap_without_spin_orbit_coupling_eV": 1.77, "spin_orbit_coupling_included": true, "bare_ionisation_energy_eV": 5.9, "bare_electron_affinity_eV": 3.5}, "film": {"formula": "NbP", "space_group": "I4_1md", "lattice_lengths_A": [3.334, 3.334, 11.399], "face": "(001)", "cells_in_the_ending": 1, "outer_planes_before_relaxing": "Nb, P at 0.9 Å, Nb at 2.8 Å", "on_the_relaxed_bare_face": null, "note": "The lattice lengths are the unstrained crystal's, and the bare levels the strained film's.", "bare_work_function_eV": null}, "fit": "8 cells of NbP(001) on 5 of AgLaOS(001), with [110] along [120], in 82.1 Å² and 160 atoms; the film is strained by −3.9% and −3.9% in the plane and +3.6% along its normal", "values": {"electron_barrier_eV": null, "hole_barrier_eV": null, "work_of_separation_J_per_m2": null, "shortest_distance_across_A": null, "interface_dipole_eV": null}, "standard_errors": {"electron_barrier_eV": null, "hole_barrier_eV": null, "interface_dipole_eV": null}, "definitions": {"electron_barrier_eV": "The substrate's conduction edge less the Fermi level.", "hole_barrier_eV": "The Fermi level less the substrate's valence edge.", "work_of_separation_J_per_m2": "The energy to part the interface into two relaxed slabs, with the film still strained.", "shortest_distance_across_A": "The shortest distance between an atom of the substrate and one of the film.", "interface_dipole_eV": "How far joining raises the film's levels against the substrate's, from where a common vacuum level puts them.", "standard_errors": "Rough allowances for tied endings, a field in a slab, charge in r²SCAN's bands or a semimetal's gap on the k-mesh. They aren't statistical, and leave out the method's own error."}, "search": ["AgLaOS ends, before relaxing and in one cell of its face, in Ag, S at 1.7 Å (the cut goes through a plane of Ag₂, and leaves it partly filled, with Ag)", "NbP ends, before relaxing and in one cell of its face, in Nb, P at 0.9 Å, Nb at 2.8 Å"], "other_endings": [], "bonding": null, "structure": {"cell_A": [[4.052, 8.104, 0.0], [-8.104, 4.052, 0.0], [0.0, 0.0, 44.8]], "symbols": "Ag S La O O La S Ag Ag S La O O La S Ag Ag S La O O La S Ag Ag S La O O La S Ag Ag S La O O La S Ag Ag S La O O La S Ag Ag S La O O La S Ag Ag S La O O La S Ag Ag S La O O La S Ag Ag S La O O La S Ag P Nb P Nb P Nb P Nb P Nb P Nb P Nb P Nb P Nb P Nb P Nb P Nb P Nb P Nb P Nb P Nb P Nb P Nb P Nb P Nb P Nb P Nb P Nb P Nb P Nb P Nb P Nb P Nb P Nb P Nb P Nb P Nb P Nb P Nb P Nb P Nb P Nb P Nb P Nb P Nb", "substrate_atoms": 80, "positions_from_the_learned_potential_A": [[-4.05, 4.05, 6.61], [-4.06, 6.07, 7.81], [-2.03, 4.05, 9.46], [-4.05, 4.05, 10.65], [-2.03, 6.08, 10.68], [-4.05, 6.08, 11.91], [-2.03, 4.05, 13.44], [-4.05, 4.05, 15.18], [-2.03, 6.08, 15.18], [-4.05, 6.08, 16.92], [-2.03, 4.05, 18.45], [-4.04, 4.01, 19.68], [-2.0, 6.08, 19.67], [-4.05, 6.03, 20.78], [-2.19, 5.09, 22.92], [-2.41, 7.78, 23.06], [-4.05, 8.1, 6.61], [-4.06, 10.12, 7.81], [-2.03, 8.1, 9.46], [-4.05, 8.1, 10.65], [-2.03, 10.13, 10.68], [-4.05, 10.13, 11.91], [-2.03, 8.1, 13.44], [-4.05, 8.1, 15.18], [-2.03, 10.13, 15.18], [-4.05, 10.13, 16.92], [-2.03, 8.1, 18.45], [-4.05, 8.13, 19.7], [-2.01, 10.13, 19.72], [-4.04, 10.18, 20.81], [0.04, 7.97, 23.38], [-2.65, 10.4, 23.61], [-4.05, 12.15, 6.61], [-0.01, 2.02, 7.81], [-6.08, 4.05, 9.46], [4.05, 8.1, 10.65], [-6.08, 6.08, 10.68], [-0.0, 2.03, 11.91], [-6.08, 4.05, 13.44], [0.0, 0.0, 15.18], [-6.08, 6.08, 15.18], [-0.0, 2.03, 16.92], [-6.08, 4.05, 18.45], [0.0, 0.03, 19.72], [-6.1, 6.1, 19.68], [0.04, 2.05, 21.01], [-5.92, 4.45, 22.63], [-4.8, 6.61, 23.64], [0.0, 4.05, 6.61], [-0.01, 6.07, 7.81], [2.02, 4.05, 9.46], [-0.0, 4.05, 10.65], [2.03, 6.08, 10.68], [-0.0, 6.08, 11.91], [2.03, 4.05, 13.44], [-0.0, 4.05, 15.18], [2.03, 6.08, 15.18], [-0.0, 6.08, 16.92], [2.03, 4.05, 18.45], [-0.0, 4.05, 19.77], [2.02, 6.1, 19.75], [-0.03, 6.06, 20.99], [0.8, 4.25, 23.3], [-5.19, 9.46, 23.49], [0.0, 8.1, 6.61], [-0.01, 10.12, 7.81], [2.02, 8.1, 9.46], [-0.0, 8.1, 10.65], [-2.03, 2.03, 10.68], [-4.05, 2.03, 11.91], [2.03, 8.1, 13.44], [-0.0, 8.1, 15.18], [-2.03, 2.03, 15.18], [-4.05, 2.03, 16.92], [2.03, 8.1, 18.45], [-0.01, 8.1, 19.75], [-2.03, 2.01, 19.81], [-0.01, 10.07, 20.92], [-1.04, 0.91, 23.54], [-3.63, 3.21, 23.59], [-1.59, 7.42, 38.19], [0.44, 6.41, 37.21], [-2.1, 8.94, 35.26], [-0.07, 7.93, 34.22], [-3.62, 8.44, 32.3], [-1.59, 7.42, 31.29], [-3.11, 6.91, 29.36], [-1.09, 5.89, 28.34], [-1.55, 7.36, 26.39], [0.44, 6.38, 25.29], [-3.61, 3.37, 38.19], [-1.59, 2.36, 37.21], [-4.12, 4.89, 35.26], [-2.1, 3.88, 34.22], [-5.64, 4.38, 32.3], [-3.62, 3.37, 31.29], [-5.14, 2.85, 29.36], [-3.12, 1.84, 28.33], [-3.65, 3.38, 26.41], [-1.6, 2.3, 25.45], [-0.58, 4.38, 38.19], [1.45, 3.37, 37.21], [-1.08, 5.9, 35.26], [0.94, 4.89, 34.22], [-2.6, 5.4, 32.3], [-0.58, 4.38, 31.29], [-2.1, 3.87, 29.36], [-0.07, 2.88, 28.34], [-0.64, 4.4, 26.38], [1.42, 3.41, 25.55], [2.46, 5.4, 38.19], [-3.61, 8.43, 37.21], [1.96, 6.91, 35.26], [-4.12, 9.95, 34.22], [0.44, 6.41, 32.3], [2.46, 5.4, 31.29], [0.93, 4.9, 29.36], [-5.14, 7.94, 28.36], [2.43, 5.43, 26.44], [-3.61, 8.45, 25.63], [1.45, 8.43, 38.19], [3.48, 7.42, 37.21], [-3.11, 1.85, 35.26], [-1.08, 0.84, 34.22], [-0.58, 9.45, 32.3], [1.45, 8.43, 31.29], [-0.08, 7.92, 29.36], [1.96, 6.92, 28.35], [1.43, 8.4, 26.42], [3.47, 7.47, 25.5], [0.44, 1.34, 38.19], [-5.64, 4.38, 37.21], [-0.07, 2.86, 35.26], [-6.15, 5.9, 34.22], [-1.59, 2.36, 32.3], [0.43, 1.34, 31.29], [-1.09, 0.85, 29.36], [-7.16, 3.89, 28.35], [0.46, 1.36, 26.43], [-5.66, 4.4, 25.42], [-4.63, 6.41, 38.19], [-2.6, 5.39, 37.21], [-5.14, 7.93, 35.26], [-3.11, 6.91, 34.22], [1.45, 3.37, 32.3], [-4.63, 6.41, 31.29], [-6.16, 5.91, 29.37], [-4.13, 4.88, 28.36], [-4.64, 6.38, 26.46], [-2.63, 5.41, 25.4], [-2.6, 10.46, 38.19], [-0.57, 9.45, 37.21], [-7.16, 3.87, 35.26], [-5.14, 2.86, 34.22], [3.47, 7.42, 32.3], [-2.6, 10.46, 31.29], [-4.12, 9.96, 29.36], [-2.09, 8.93, 28.33], [-2.56, 10.49, 26.43], [-0.55, 9.39, 25.44]], "relaxed_positions_A": [[-4.05, 4.05, 6.61], [-4.06, 6.07, 7.81], [-2.03, 4.05, 9.46], [-4.05, 4.05, 10.65], [-2.03, 6.08, 10.68], [-4.05, 6.08, 11.91], [-2.03, 4.05, 13.44], [-4.05, 4.05, 15.18], [-2.03, 6.08, 15.18], [-4.05, 6.08, 16.92], [-2.03, 4.05, 18.45], [-4.03, 4.0, 19.64], [-2.01, 6.07, 19.65], [-4.03, 6.01, 20.82], [-2.09, 5.04, 22.93], [-2.37, 7.71, 23.15], [-4.05, 8.1, 6.61], [-4.06, 10.12, 7.81], [-2.03, 8.1, 9.46], [-4.05, 8.1, 10.65], [-2.03, 10.13, 10.68], [-4.05, 10.13, 11.91], [-2.03, 8.1, 13.44], [-4.05, 8.1, 15.18], [-2.03, 10.13, 15.18], [-4.05, 10.13, 16.92], [-2.03, 8.1, 18.45], [-4.05, 8.12, 19.69], [-2.01, 10.12, 19.69], [-4.03, 10.16, 20.83], [0.08, 7.99, 23.33], [-2.67, 10.39, 23.63], [-4.05, 12.15, 6.61], [-0.01, 2.02, 7.81], [-6.08, 4.05, 9.46], [4.05, 8.1, 10.65], [-6.08, 6.08, 10.68], [0.0, 2.03, 11.91], [-6.08, 4.05, 13.44], [0.0, 0.0, 15.18], [-6.08, 6.08, 15.18], [0.0, 2.03, 16.92], [-6.08, 4.05, 18.45], [-0.0, 0.01, 19.67], [-6.08, 6.09, 19.63], [0.05, 2.03, 20.98], [-5.91, 4.37, 22.5], [-4.84, 6.68, 23.64], [0.0, 4.05, 6.61], [-0.01, 6.07, 7.81], [2.02, 4.05, 9.46], [-0.0, 4.05, 10.65], [2.03, 6.08, 10.68], [0.0, 6.08, 11.91], [2.03, 4.05, 13.44], [0.0, 4.05, 15.18], [2.03, 6.08, 15.18], [0.0, 6.08, 16.92], [2.03, 4.05, 18.45], [0.0, 4.05, 19.71], [2.02, 6.09, 19.73], [-0.02, 6.05, 20.98], [0.96, 4.03, 23.1], [-5.32, 9.58, 23.55], [0.0, 8.1, 6.61], [-0.01, 10.12, 7.81], [2.02, 8.1, 9.46], [-0.0, 8.1, 10.65], [-2.03, 2.03, 10.68], [-4.05, 2.03, 11.91], [2.03, 8.1, 13.44], [0.0, 8.1, 15.18], [-2.03, 2.03, 15.18], [-4.05, 2.03, 16.92], [2.03, 8.1, 18.45], [-0.01, 8.09, 19.72], [-2.03, 2.0, 19.78], [-0.01, 10.07, 20.94], [-1.02, 0.96, 23.51], [-3.7, 3.31, 23.61], [-1.64, 7.47, 38.28], [0.39, 6.46, 37.29], [-2.15, 8.99, 35.34], [-0.12, 7.98, 34.31], [-3.67, 8.49, 32.39], [-1.64, 7.47, 31.37], [-3.15, 6.97, 29.43], [-1.14, 5.95, 28.36], [-1.64, 7.43, 26.41], [0.4, 6.48, 25.34], [-3.66, 3.42, 38.28], [-1.63, 2.41, 37.29], [-4.17, 4.94, 35.34], [-2.14, 3.93, 34.31], [-5.69, 4.43, 32.39], [-3.67, 3.42, 31.37], [-5.19, 2.9, 29.43], [-3.16, 1.9, 28.38], [-3.68, 3.43, 26.49], [-1.67, 2.37, 25.42], [-0.62, 4.43, 38.28], [1.4, 3.42, 37.29], [-1.13, 5.95, 35.34], [0.89, 4.94, 34.31], [-2.65, 5.45, 32.39], [-0.63, 4.43, 31.37], [-2.14, 3.92, 29.43], [-0.12, 2.93, 28.36], [-0.67, 4.45, 26.39], [1.39, 3.45, 25.52], [2.41, 5.45, 38.28], [-3.66, 8.48, 37.29], [1.91, 6.96, 35.34], [-4.17, 10.0, 34.31], [0.39, 6.46, 32.39], [2.41, 5.45, 31.37], [0.88, 4.95, 29.43], [-5.2, 7.99, 28.41], [2.36, 5.48, 26.49], [-3.7, 8.5, 25.6], [1.4, 8.48, 38.28], [3.43, 7.47, 37.29], [-3.16, 1.9, 35.34], [-1.13, 0.89, 34.31], [-0.63, 9.5, 32.39], [1.4, 8.49, 31.37], [-0.13, 7.97, 29.42], [1.91, 6.98, 28.41], [1.4, 8.46, 26.48], [3.43, 7.51, 25.48], [0.39, 1.39, 38.28], [-5.69, 4.43, 37.29], [-0.12, 2.91, 35.34], [-6.2, 5.95, 34.31], [-1.64, 2.41, 32.39], [0.39, 1.39, 31.37], [-1.12, 0.9, 29.43], [-7.2, 3.93, 28.38], [0.42, 1.41, 26.46], [-5.65, 4.45, 25.42], [-4.68, 6.46, 38.28], [-2.65, 5.45, 37.29], [-5.18, 7.98, 35.34], [-3.16, 6.97, 34.31], [1.4, 3.42, 32.39], [-4.68, 6.46, 31.37], [-6.21, 5.96, 29.43], [-4.18, 4.93, 28.43], [-4.72, 6.44, 26.54], [-2.73, 5.46, 25.4], [-2.65, 10.51, 38.28], [-0.62, 9.5, 37.29], [-7.21, 3.92, 35.34], [-5.18, 2.91, 34.31], [3.43, 7.47, 32.39], [-2.65, 10.51, 31.37], [-4.16, 10.01, 29.43], [-2.14, 8.99, 28.36], [-2.61, 10.54, 26.45], [-0.57, 9.47, 25.45]], "largest_force_eV_per_A": 0.076}, "notes_on_the_results": {"warnings": ["AgLaOS's bare levels, and so the dipole, are those of its partly filled plane, and may be far from a real surface's. So may the line-up, where the crystals hardly bond.", "The Fermi level has reached r²SCAN's own conduction band, whose carriers hold it back, so the barriers are less sure. The edges are read just behind the relaxed atoms.", "The joined cell has rearranged, moving an atom of S in AgLaOS by 2.3 Å, and another search could end elsewhere.", "The crystals have begun to react or mix, and the values include that. These atoms have lost at least half of their shortest bonds to their own crystal, and are bonded to the other: 1 Ag of AgLaOS (from S to P), 1 Ag of AgLaOS (from S to Nb) and 1 S of AgLaOS (from Ag to Nb).", "Alone, the slab of AgLaOS has rearranged, moving an atom of Ag by 2.9 Å. Its bare levels are that slab's, and the work is measured against it.", "The method joins the film to the table's slab again only where under 0.5 J/m² of work is left, so this joined cell is the search's own, and may not be the lowest. A lower one would have a higher work, and could have another line-up and dipole.", "The comparison with measurements had each search's own bare slabs and joined cell, so it doesn't test a work that is found this way."], "why_null": "Values of on_the_relaxed_bare_face, bare_work_function_eV, electron_barrier_eV, hole_barrier_eV, work_of_separation_J_per_m2, shortest_distance_across_A, interface_dipole_eV and bonding that aren't known to be sound are left out."}, "run_times": ["structure search with the learned potential PET-MAD and D3 (160 atoms): 347 s on 16 vCPUs (AMD EPYC).", "r²SCAN+rVV10 potentials and edges of a bulk crystal in our DFT code (8 atoms): 13 s on 16 vCPUs (Intel Xeon).", "HSE06 band edges of a bulk crystal in our DFT code (8 atoms): 17 s on 16 vCPUs (Intel Xeon).", "r²SCAN+rVV10 relaxation of a slab in our DFT code, 3 runs (80 to 160 atoms): 73 to 500 s each on 16 vCPUs (AMD EPYC).", "r²SCAN+rVV10 single point of a slab in our DFT code, 3 runs (80 to 160 atoms): 83 to 456 s each on 16 vCPUs (AMD EPYC).", "r²SCAN+rVV10 single point of the table's slab in our DFT code (80 atoms): 148 s on 16 vCPUs (Intel Xeon).", "HSE06 band edges of AgLaOS, at listed points and over the zone, in our DFT code (8 atoms): 15 s on 16 vCPUs (Intel Xeon)."]}